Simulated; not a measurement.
{"formula": "MgZrIr", "space_group": "Pnma", "property": "plasma frequency and Fermi velocity", "method": {"name": "r²SCAN", "program": "The DFT code and BoltzTraP2 26.3.1", "known_error": "In our tests on 28 metals, its plasma frequencies missed the measured ones by 13% in the median and were mostly too high, most of all in the magnets Fe and FeSn, at 1.7 and 2.6 times the measured."}, "notes": ["BoltzTraP2 interpolated the bands from 408 irreducible k-points. The sums over the Fermi surface are at 300 K, without spin–orbit coupling. The plasma frequency is Drude's, unscreened. All electrons are taken to have one mean free path λ, which isn't calculated. Correlations that make electrons heavier are left out."], "values": {"plasma_frequency_eV": 3.9, "rms_fermi_velocity_1e5_m_per_s": 4.32, "resistivity_times_mean_free_path_1e-16_ohm_m2": 14.6, "lowest_plasma_frequency_eV": 3.21, "highest_plasma_frequency_eV": 4.22, "resistivity_times_mean_free_path_along_best_axis_1e-16_ohm_m2": 12.6, "resistivity_times_mean_free_path_along_worst_axis_1e-16_ohm_m2": 21.1}, "structure": {"cell": {"a": 5.61, "b": 4.713, "c": 8.23}, "sites": [["Mg", "4c", 0.0107, 0.25, 0.2263], ["Zr", "4c", 0.1812, 0.25, 0.5893], ["Ir", "4c", 0.2031, 0.25, 0.9306]], "relaxed_in": "r²SCAN", "starting_structure": "a guess, made by putting other elements into another crystal's structure, and relaxing or resizing it with learned potentials"}, "ground_state": {"method": "r²SCAN", "program": "dft", "energy_above_hull_meV_per_atom": 0, "magnetic_order": "none"}, "notes_on_the_results": {"notes": ["The plasma frequency is 4.22 eV along c, 4.19 along a and 3.21 along b, with a root mean square of 3.90. On their own k-mesh, these sums have 0.57 states per eV and atom at the Fermi level.", "The resistivity times λ is 12.6 × 10⁻¹⁶ Ω m² along c, 12.7 along a and 21.1 along b, with a harmonic mean of 14.6."]}, "run_times": {"this_property": ["r²SCAN single point with band energies, 5 runs (12 atoms, 224 k-points): from 8 s (bands at 72 k-points) to 27 s (bands at 320 k-points) on 16 vCPUs (AMD EPYC), summing to 91 s.", "BoltzTraP2, band interpolation and Boltzmann transport, 3 runs (12 atoms, 6 bands): from 3 s (72 irreducible k-points) to 3 s (408 irreducible k-points) on 4 vCPUs (AMD EPYC), summing to 9 s.", "Together these used 25 vCPU-minutes."]}}